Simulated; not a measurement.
{"formula": "Bi4CoS7", "space_group": "C2/m", "property": "magnetic ordering temperature, exchange couplings and magnons", "method": {"name": "r²SCAN fit to collinear orders' energies, with a classical Monte Carlo", "program": "The DFT code and UppASD 6.0.2", "known_error": "On insulators in our tests, it came within a quarter of the measured ordering temperature for 8 of 17, and was mostly too high."}, "notes": ["The couplings are from the energies of collinear orders, with the relaxed crystal held. 10 runs were made, in cells of up to 24 atoms. The k-meshes have 32 to 40 points.", "The Curie–Weiss temperature is much rougher than an ordering temperature, and can have the wrong sign where couplings compete.", "A coupling's neighbours are the number of such pairs that an atom of its first site has, on average.", "With the same couplings, quantum spins S would have mean-field and Curie–Weiss temperatures (S + 1)/S times as large as these classical ones.", "The values leave out spin–orbit coupling.", "The remaining notes are on the crystal's structure and ground state.", "The ground state's two gaps alone don't show whether spin–orbit coupling has inverted the bands.", "r²SCAN's large moments can open a gap in a chalcogenide or pnictide of Fe, Co or Ni that is really a metal, as FeSe is, though a real gap may also be over twice as wide.", "r²SCAN can choose the wrong magnetic order, or give one to a crystal that really has none."], "caution": "Some of these results are doubtful; see the notes after them.", "values": {"neel_temperature_K": 24, "mean_field_temperature_K": 55, "curie_weiss_temperature_K": -51, "model_keeps_the_order": true, "magnon_bandwidth_meV": 9.9, "fastest_magnon_speed_km_per_s": 8.8, "mean_spins_with_what_they_induce_μB": {"Co": 3.0}, "chief_couplings": [{"pair": "Co–Co", "distance_Å": 3.97, "neighbours": 2, "spins": "parallel", "J_meV": 0.26}, {"pair": "Co–Co", "distance_Å": 6.64, "neighbours": 4, "spins": "opposed", "J_meV": -3.43}]}, "structure": {"cell": {"a": 12.672, "b": 3.971, "c": 11.954, "beta": 104.19}, "sites": [["Bi", "4i", 0.1202, 0, 0.422], ["Bi", "4i", 0.3199, 0, 0.1579], ["Co", "2a", 0, 0, 0], ["S", "2d", 0, 0.5, 0.5], ["S", "4i", 0.0291, 0, 0.8125], ["S", "4i", 0.2517, 0, 0.6389], ["S", "4i", 0.3561, 0, 0.9522]], "relaxed_in": "r²SCAN", "starting_structure": "a guess, made by putting other elements into another crystal's structure, and relaxing or resizing it with learned potentials"}, "ground_state": {"method": "r²SCAN", "program": "dft", "energy_above_hull_meV_per_atom": 47, "magnetic_order": "antiferromagnetic"}, "notes_on_the_results": {"notes": ["They are fitted to E = −Σ J e·e over pairs of unit vectors, so a positive J favours parallel spins. There are 3 couplings, out to 12.0 Å, which take in those of longer bonds. Of the couplings, 1 is too small to tell from none, and taken as none. The fit has no separate term for one bond within that reach, at 7.94 Å, so its coupling is either missing or taken in by others. The model lacks a coupling between spins two steps apart along a row of neighbours, at 7.9 Å, which no order in a merely doubled cell can show. The fit misses the energies by 0.19 meV per spin, where those energies span 14 meV per spin. So large a misfit could hide weak couplings that matter, so the results are rough.", "All of one atom's couplings add up to: Co +14.3 meV. In such a sum each counts as positive where it favours this order. In the model, parallel spins lie 14 meV per spin above this order, with the structure held.", "In the model this order is stable against every small turn, so no spiral, canting or other order lies lower. But the coupling that the model lacks, two steps along a row, can turn such an order into a spiral, and usually lowers the ordering temperature. So a spiral isn't ruled out for the crystal.", "In one direction its order has next to no stiffness, since its layers or chains are hardly coupled or since couplings cancel, and a lone layer or chain of such spins never quite orders. So the Monte Carlo's figure is only an estimate: the temperature at which the order spreads across the finite sample that was simulated, or across one of its layers. Whether and where the real crystal orders would depend on its anisotropy and on quantum fluctuations, which are left out.", "The magnons are from linear spin-wave theory without anisotropy. The long waves' speed in the slowest direction couldn't be settled."]}, "run_times": {"this_property": ["r²SCAN single point, 10 runs (24 atoms, spin-polarised): from 13 s to 33 s (both of those: 40 k-points) on 16 vCPUs (AMD EPYC), summing to 3.8 min.", "UppASD, classical Heisenberg Monte Carlo temperature scan with the model's ground state and spin waves (2 spins and 6 couplings per cell, supercells of some thousands of spins): 45 s on 16 vCPUs (AMD EPYC).", "Together these used 73 vCPU-minutes."]}}